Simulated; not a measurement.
{"formula": "Mn3Ta2Se8", "space_group": "Pbam", "property": "orbital make-up of the electronic states", "method": {"name": "r²SCAN, with Löwdin's projections of the states", "program": "our DFT code", "known_error": "In our tests on 61 crystals, our DFT code and VASP agreed within 0.05 eV on a centre and 1 point on a share nine times in ten, but another choice of orbitals often changes a share by 10 to 60% of itself, and typically moves a centre by 0.1 eV, or by 0.3 for an early metal's d and 0.7 for a metal's p."}, "notes": ["Our DFT code projects the states on free atoms' orbitals, made orthogonal by Löwdin's method, and our own script averages over energy, so counts and shares are approximate.", "A shell's centre is the mean energy of the middle 80% of its filled states, over all its element's atoms, and its marks are the means around their 10% and 90% points. Its count includes its share of the bonds, so a formally empty shell has one too.", "Energies are from the Fermi level, and states are counted down to −12 eV, or −17 for Ta 5d and Se 4p. A shell may have gaps between its marks, so its centre is a mean and needn't be a level. Weight in a distant band can pull a mark far out, and the centre too.", "Densities of states are of both spins, and are converged to about 5%, except beside narrow peaks and in dips. Those at the Fermi level are averaged over about 0.1 eV, so beside a steep edge they take in its tail.", "The rest of the states lies in shells that aren't named, such as most elements' outer s, or in no orbital, as between the atoms. Most metals' empty p shells aren't projected on, so their neighbours' counts and shares take in part of that weight.", "These states are calculated without spin–orbit coupling, which would split Se 4p and Ta 5d.", "The remaining notes are on the crystal's structure and ground state.", "Without a U, r²SCAN can turn an insulating sulfide or selenide with moments into a metal, as r²SCAN did GaV₄S₈ in our tests, though most such metals had no gap in HSE06 either.", "r²SCAN can give a metal moments that are too large, or that the real one lacks, and can choose the wrong order."], "structure": {"cell": {"a": 11.19, "b": 15.518, "c": 3.484}, "sites": [["Mn", "2a", 0, 0, 0], ["Mn", "4g", 0.1487, 0.2746, 0], ["Ta", "4h", 0.1852, 0.8799, 0.5], ["Se", "4g", 0.0177, 0.8441, 0], ["Se", "4g", 0.2156, 1.0026, 0], ["Se", "4h", 0.0806, 0.3733, 0.5], ["Se", "4h", 0.2232, 0.714, 0.5]], "relaxed_in": "r²SCAN", "starting_structure": "a guess, made by putting other elements into another crystal's structure, and relaxing or resizing it with learned potentials"}, "values": {"filled_shells": {"Mn 3d": {"electrons_per_atom": 5.4, "centre_eV": -2.91, "lower_mark_eV": -4.5, "upper_mark_eV": -1.2}, "Ta 5d": {"electrons_per_atom": 3.9, "centre_eV": null, "lower_mark_eV": null, "upper_mark_eV": -0.4}, "Se 4p": {"electrons_per_atom": 4.5, "centre_eV": -3.11, "lower_mark_eV": -5.3, "upper_mark_eV": -1.1}}, "states_at_the_fermi_level_per_eV_per_atom": 0.2, "mean_states_per_eV_per_atom_in_ranges_from_the_fermi_level": {"−1.5 to 0 eV": 0.52, "−0.3 to 0 eV": 0.35, "0 to 0.3 eV": 0.068, "0 to 1.5 eV": 0.27}, "shares_at_the_fermi_level_percent": {"Ta 5d": 39, "Mn 3d": 34, "Se 4p": 19, "the rest": 8}, "states_at_the_fermi_level_per_eV_per_atom_of_its_element": {"Mn 3d": 0.29, "Ta 5d": 0.5, "Se 4p": 0.06}}, "ground_state": {"method": "r²SCAN", "program": "our DFT code", "energy_above_hull_meV_per_atom": 63, "magnetic_order": "ferrimagnetic"}, "notes_on_the_results": {"notes": ["Part of Ta 5d lies far down, among the s bands, which pull its lower mark down to −8.6 eV, and can pull its centre too, which comes out at −2.94 eV, so neither is given as a value.", "Within 1.5 eV of the Fermi level the density of states, per eV and atom and averaged over about 0.1 eV, is highest (0.78) at −1.15 eV. Within 1.5 eV of the Fermi level it is lowest (0.033) at +0.30 eV."]}, "run_times": {"this_property": ["Our DFT code, r²SCAN single point with density of states (26 atoms, 120 k-points, 570-point k-mesh for the density of states, spin-polarised): 10 min on 16 vCPUs (AMD EPYC)."]}}